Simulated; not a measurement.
{"property": "segregation of a dopant, solute or vacancy to a planar fault", "host": "Ir", "host_structure": "fcc", "fault": "top of the slip by 1/6[1 1 -2] on (1 1 1)", "guest": "Mn on a site of Ir", "series": ["Guests on sites of Ir at the top of the slip by 1/6[1 1 -2] on (1 1 1) in fcc Ir"], "definition": "A segregation energy is that of the cell with the guest at a site, less that with it at the reference, 10.0 Å from the fault's middle. A negative one means that the fault binds the guest. The crystal has slipped by 0.58 of the vector, where its energy is highest, so a negative one lowers the barrier to slip.", "method": "r²SCAN, with plane waves and PAW, in a fixed periodic cell of 120 sites, in which the faults lie 22 Å apart and the guest 9.4 Å from its images. The learned potential PET-MAD, which knows no charge, relaxed 15 starts, with the guest or its neighbours pushed off each site. r²SCAN relaxed every atom, from each ideal site, keeping each start's symmetry, with each atomic plane's centre held sideways. The plane waves faded out smoothly about a cutoff of 570 eV, with Gaussian smearing of 0.2 eV, and energies are taken to zero width. It was relaxed on 4×4×1 k-points, and its energy is on 7×7×2. The DFT code's search for lower electronic states ran on each final structure, on the coarser mesh, and included magnetic ones. PBEsol and RPBE repeated the main sites as single points on r²SCAN's structures, at 360 and 360 eV. The structures were scaled by 0.996 for PBEsol and 1.011 for RPBE, which brings the pure host to that functional's own volume. There is no spin–orbit coupling, and no vibration or temperature. Neighbours are listed out to 3.32 Å, or to 1.22 times the nearest one's distance if that is more.", "known_errors": "These segregation energies haven't been checked against measurements. Wider or longer cells, or denser k-meshes, moved the energies of ten substitutional solutes in nonmagnetic elemental metals by 0.005 eV (5%) on average, and at most by 0.02. Larger cells weren't tried in compounds. A search with three times the starts and no symmetry changed one of 13 cases drawn at random, none of them an interstitial, by over 0.01 eV. That was Ni in TiN, by 0.06, which can leave its site in several directions. A metal's expansion is an estimate, corrected by the finer mesh's stress and a guessed stiffness, and can differ by 0.05 Å from its relaxed structure's.", "doubts": ["Some of these results are doubtful; see the notes after them."], "segregation_energy_on_the_site_nearest_the_fault's_middle_eV": {"r2SCAN": -0.101, "PBEsol": -0.023, "RPBE": -0.058}, "agreement": "The methods agree on the sign. They span 0.078, or 129% of their mean size.", "sites": [{"height_ang": -1.16, "segregation_energy_eV": {"r2SCAN": -0.101, "PBEsol": -0.023, "RPBE": -0.058}, "r2SCAN": {"without_the_guest": {"neighbours_ang": "2 Ir at 2.695, 3 Ir at 2.707, 6 Ir at 2.719, 1 Ir at 3.220", "bader_charge_e": -0.02}, "neighbours_ang": "2 Ir at 2.665, 2 Ir at 2.692, 6 Ir at 2.722, 1 Ir at 2.766, 1 Ir at 3.172", "move_off_the_site_ang": 0.05, "bader_charge_e": 1.0, "moment_muB": 3.51, "segregation_on_the_coarser_mesh_eV": -0.089}}, {"height_ang": -3.37, "segregation_energy_eV": {"r2SCAN": -0.064, "PBEsol": -0.07, "RPBE": -0.06}, "r2SCAN": {"without_the_guest": {"neighbours_ang": "3 Ir at 2.707, 9 Ir at 2.718", "bader_charge_e": 0.02}, "neighbours_ang": "2 Ir at 2.683, 3 Ir at 2.699, 2 Ir at 2.705, 2 Ir at 2.712, 3 Ir at 2.719", "move_off_the_site_ang": 0.01, "bader_charge_e": 1.01, "moment_muB": 3.39, "segregation_on_the_coarser_mesh_eV": -0.063}}, {"height_ang": -5.58, "segregation_energy_eV": {"r2SCAN": 0.036}, "r2SCAN": {"without_the_guest": {"neighbours_ang": "12 Ir at 2.718", "bader_charge_e": 0.0}, "neighbours_ang": "6 Ir at 2.706, 6 Ir at 2.711", "move_off_the_site_ang": 0.0, "bader_charge_e": 1.0, "moment_muB": 3.39, "segregation_on_the_coarser_mesh_eV": 0.039}}, {"height_ang": -7.8, "segregation_energy_eV": {"r2SCAN": 0.013}, "r2SCAN": {"without_the_guest": {"neighbours_ang": "12 Ir at 2.719", "bader_charge_e": 0.0}, "neighbours_ang": "6 Ir at 2.707, 6 Ir at 2.714", "move_off_the_site_ang": 0.0, "bader_charge_e": 1.01, "moment_muB": 3.41, "segregation_on_the_coarser_mesh_eV": 0.014}}, {"height_ang": -10.02, "role": "the reference", "stands_at_eV": 0.0, "r2SCAN": {"without_the_guest": {"neighbours_ang": "12 Ir at 2.719", "bader_charge_e": 0.0}, "neighbours_ang": "6 Ir at 2.706, 6 Ir at 2.713", "move_off_the_site_ang": 0.0, "bader_charge_e": 1.01, "moment_muB": 3.41}}], "change_in_the_fault's_energy_for_each_percent_of_those_sites_mJ_per_m2": {"about": "It's an estimate for dilute guests spread at random, with no segregation. One part sums the energies on the 6 atomic planes of Ir nearest the fault, and is uncertain by about 2.0, from the reference alone. The other is from the fault's own stress, as each per cent changes the lattice by −0.021%, taken as alike along all axes.", "r2SCAN": -6.5, "its_parts": {"from_the_sites": -6.5, "from_the_lattice": 0.0}}, "relaxation_volume_at_the_reference_from_the_cell's_pressure_r2SCAN_ang3": -0.9, "clean_fault_r2SCAN": {"energy_mJ_per_m2": 730, "expansion_along_the_normal_ang": 0.07, "volume_for_each_site_ang3": 14.26}, "perfect_crystal_r2SCAN": {"space_group": "Fm-3m (225)", "unstrained_cell_to_which_the_indices_refer": {"a_ang": 3.845, "b_ang": 3.845, "c_ang": 3.845, "alpha": 90.0, "beta": 90.0, "gamma": 90.0}, "bulk_modulus_at_fixed_shape_and_sites_GPa": 377}, "structures_r2SCAN": {"about": "The atoms are those nearest the guest, in Å from it, with z along the fault's normal.", "cell_ang": [[8.157, -4.709, 0.0], [0.0, 9.419, 0.0], [-0.571, 1.24, 22.269]], "at_a_height_of_-1.16_ang": ["Mn 0.000 0.000 0.000", "Ir -0.588 1.247 2.280", "Ir 0.785 -1.133 2.281", "Ir 1.336 2.337 -0.046", "Ir 2.692 -0.011 -0.046", "Ir -1.364 -2.352 -0.058", "Ir 1.333 -0.790 -2.237", "Ir -2.720 -0.004 -0.060", "Ir -0.018 1.550 -2.237", "Ir 1.336 -2.374 -0.051", "Ir -1.388 2.344 -0.051", "Ir -1.374 -0.793 -2.265", "Ir -1.935 -1.117 2.251", "Ir 2.120 1.223 2.267", "Ir 2.694 1.556 -2.242", "Ir -0.013 -3.140 -2.246", "Ir -2.726 1.560 -2.246", "Ir -0.587 -3.477 2.270", "Ir -3.305 1.231 2.269", "Ir 3.490 -1.121 2.272", "Ir 0.774 3.584 2.271", "Ir -0.586 -0.338 4.466", "Ir 2.130 -3.478 2.274", "Ir -1.947 3.582 2.274", "Ir 4.064 2.346 -0.044", "Ir -0.017 4.698 -0.049", "Ir 4.060 -2.364 -0.049", "Ir 4.062 -0.796 -2.250", "Ir -1.371 3.917 -2.251", "Ir 2.706 -3.146 -2.251"], "at_the_reference": ["Mn 0.000 0.000 0.000", "Ir 1.352 2.343 0.000", "Ir -1.353 -2.343 0.000", "Ir 2.706 0.000 0.000", "Ir 1.354 -2.344 0.001", "Ir -2.707 0.000 0.000", "Ir -1.354 2.345 0.000", "Ir 1.355 -0.781 -2.215", "Ir -0.001 -1.565 2.215", "Ir 0.000 1.565 -2.215", "Ir -1.355 0.782 2.216", "Ir 1.356 0.784 2.217", "Ir -1.356 -0.783 -2.216", "Ir 2.713 1.566 -2.212", "Ir 0.000 -3.132 -2.212", "Ir 2.712 -1.566 2.213", "Ir -2.713 1.566 -2.213", "Ir -0.001 3.133 2.212", "Ir -2.713 -1.566 2.213", "Ir 1.358 0.784 -4.437", "Ir 4.077 -0.788 -2.217", "Ir 0.000 -1.568 -4.438", "Ir -1.359 0.784 -4.438", "Ir 2.721 3.137 2.218", "Ir -2.721 -3.137 -2.218", "Ir -1.357 3.926 -2.217", "Ir -1.359 -0.784 4.439", "Ir 1.356 -3.926 2.217", "Ir 2.721 -3.137 -2.217", "Ir -4.077 0.789 2.217"]}, "notes_on_the_results": {"doubts": ["In PBEsol the largest moments at the main sites are 2.45, 2.69 and 2.4 μB, unlike r²SCAN's, so its energies are of another magnetic state."]}, "run_times": ["r²SCAN relaxation of the perfect crystal, in the DFT code (1 atoms): 14 s on 8 vCPUs (AMD EPYC).", "r²SCAN single points of the perfect crystal, in the DFT code (10 atoms): 239 s on 8 vCPUs (AMD EPYC).", "r²SCAN relaxations and single points along a slip, in the DFT code, 2 runs (10 atoms): 245 to 1,993 s each on 16 vCPUs (AMD EPYC).", "a search of a guest's sites and forms on the learned potential PET-MAD (120 atoms): 38 s on 16 vCPUs (Intel Xeon).", "r²SCAN runs of the wide cell without a guest, in the DFT code, 2 runs (120 atoms): 193 to 1,418 s each on 16 vCPUs (AMD EPYC).", "r²SCAN relaxation and single point of a guest at one site, in the DFT code, 5 runs (120 atoms): 1,839 to 3,091 s each on 32 vCPUs (AMD EPYC, Intel Xeon).", "PBEsol search for the perfect crystal's volume, in the DFT code (1 atoms): 5 s on 8 vCPUs (AMD EPYC).", "PBEsol single points on r²SCAN's structures, in the DFT code, 3 runs (120 atoms): 762 to 2,025 s each on 32 vCPUs (AMD EPYC 9755, Intel Xeon).", "RPBE search for the perfect crystal's volume, in the DFT code (1 atoms): 4 s on 8 vCPUs (AMD EPYC).", "RPBE single points on r²SCAN's structures, in the DFT code, 3 runs (120 atoms): 457 to 1,859 s each on 32 vCPUs (AMD EPYC, Intel Xeon)."]}